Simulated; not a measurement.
{"material": "amorphous Sb₁₇Ge₁₆Se₆₇", "family": "chalcogenide glasses", "design": {"Ge": 16, "As": 0, "Sb": 17, "Si": 0, "Ga": 0, "chalcogens": {"Se": 100}}, "nominal_atomic_percent": {"Sb": 17, "Ge": 16, "Se": 67.0}, "method": "One small cell of this glass, which a learned potential quenched from the melt. r²SCAN-D3 in the DFT code relaxed the atoms without spin, in a cell whose volume the potential had set, and HSE06 was run on the result. A gap lies between a cell's highest filled and lowest empty levels at Γ. The gap without tail states leaves about four orbitals per hundred atoms out of each band. The formation energy is from the elements' crystals, with no correction. The quench is many orders of magnitude faster than any real melt's, and the glass has no hydrogen or pores, so a deposited film may be denser or lighter. This composition may crystallise or unmix when it is really melted. In tests r²SCAN-D3 lowered the potential's resting cells by 20 to 75 meV/atom, so the potential's structures are approximate.", "check_against_measurements": "None of these values has been checked against measurements.", "atoms_in_the_cell": {"Ge": 13, "Sb": 14, "Se": 54}, "shows_crystalline_order": false, "formation_energy_ev_per_atom": -0.174, "relaxation": {"converged": true, "steps": 21, "energy_change_ev": -3.099, "largest_force_left_ev_per_angstrom": 0.038}, "structure_from_the_learned_potential": {"cubic_cell_side_angstrom": 13.633, "positions_angstrom": {"Ge": [[5.033, 0.93, 12.255], [1.47, 6.832, 7.464], [3.821, 10.92, 11.611], [9.172, 4.782, 10.035], [9.643, 4.426, 4.224], [13.398, 12.311, 5.811], [7.467, 0.288, 1.135], [11.44, 1.476, 4.899], [5.436, 10.503, 8.255], [10.874, 6.933, 12.297], [10.878, 12.663, 8.725], [0.398, 5.68, 0.13], [11.141, 10.601, 11.871]], "Sb": [[4.4, 11.84, 1.398], [6.468, 4.522, 11.987], [1.957, 5.454, 3.245], [7.907, 9.608, 10.222], [3.124, 8.246, 0.985], [0.206, 4.569, 10.269], [6.521, 5.987, 4.77], [8.326, 1.468, 8.861], [9.379, 7.421, 1.949], [1.575, 2.138, 5.785], [0.266, 11.645, 0.456], [5.084, 0.494, 6.982], [12.545, 8.873, 6.932], [13.613, 1.928, 13.23]], "Se": [[3.447, 13.197, 11.074], [12.354, 8.742, 12.731], [8.678, 7.283, 13.07], [13.263, 6.55, 5.995], [3.838, 9.48, 9.711], [6.558, 2.466, 1.489], [1.345, 2.353, 11.079], [11.447, 12.74, 4.534], [2.799, 1.318, 7.917], [6.781, 11.906, 9.664], [7.138, 13.545, 12.435], [1.523, 13.435, 4.673], [8.851, 3.488, 12.005], [10.216, 11.716, 1.494], [11.773, 5.007, 13.415], [3.312, 9.991, 2.89], [9.165, 10.887, 13.16], [8.876, 5.894, 5.921], [7.067, 8.606, 2.221], [4.439, 11.36, 6.362], [12.389, 2.489, 2.952], [7.024, 5.722, 9.742], [7.162, 8.917, 7.803], [0.55, 10.12, 5.351], [12.575, 2.245, 6.81], [5.142, 2.7, 10.696], [4.923, 5.988, 6.869], [0.623, 7.419, 1.841], [12.544, 12.523, 12.043], [6.671, 12.243, 2.603], [10.459, 10.304, 9.518], [1.533, 3.83, 1.079], [1.592, 0.227, 0.712], [6.779, 8.588, 4.558], [13.226, 12.545, 8.192], [9.989, 3.392, 8.323], [8.483, 4.978, 2.201], [4.379, 1.788, 0.764], [1.714, 10.112, 12.462], [10.8, 6.541, 9.953], [4.219, 6.199, 2.319], [5.47, 10.266, 13.184], [9.161, 2.178, 4.786], [11.988, 4.691, 3.694], [9.85, 0.397, 1.32], [2.069, 4.774, 8.443], [9.299, 13.372, 7.126], [10.388, 0.439, 10.512], [3.797, 3.071, 4.449], [6.464, 2.737, 7.278], [1.444, 6.328, 11.764], [0.548, 8.489, 8.901], [3.379, 7.636, 6.215], [4.812, 0.961, 4.408]]}}, "structure_relaxed_by_dft": {"cubic_cell_side_angstrom": 13.633, "positions_angstrom": {"Ge": [[5.015, 0.894, 12.168], [1.546, 6.736, 7.49], [3.832, 10.919, 11.739], [8.892, 4.878, 9.955], [9.863, 4.483, 4.045], [13.142, 12.014, 5.619], [7.432, 0.32, 1.113], [11.413, 1.474, 4.966], [5.347, 10.274, 8.135], [10.892, 7.013, 12.032], [10.912, 12.961, 8.712], [0.522, 5.769, 0.096], [11.106, 10.706, 11.941]], "Sb": [[4.319, 11.821, 1.634], [6.445, 4.453, 12.231], [2.598, 5.063, 3.968], [7.582, 10.146, 10.331], [3.259, 8.037, 1.005], [0.436, 4.644, 10.21], [6.757, 6.492, 4.551], [8.197, 1.449, 9.024], [9.577, 7.308, 1.8], [1.341, 1.852, 5.782], [0.302, 11.591, 0.528], [4.719, 0.35, 6.67], [12.563, 8.832, 7.292], [13.455, 2.071, 13.171]], "Se": [[3.335, 13.172, 11.166], [12.472, 8.767, 12.153], [8.744, 7.334, 12.956], [13.135, 6.376, 6.423], [4.453, 9.207, 10.193], [6.405, 2.466, 1.371], [1.2, 2.291, 10.978], [11.143, 12.771, 4.594], [2.567, 1.178, 7.938], [6.35, 12.173, 9.289], [7.151, 13.524, 12.414], [1.366, 13.082, 4.701], [8.879, 3.543, 11.921], [10.348, 11.963, 1.652], [11.87, 5.207, 13.274], [3.402, 9.745, 2.949], [9.391, 10.657, 13.604], [9.29, 6.32, 5.451], [7.285, 8.54, 2.087], [4.024, 10.42, 6.368], [12.623, 2.339, 3.1], [6.784, 5.958, 10.101], [7.38, 8.967, 8.058], [13.355, 9.749, 4.998], [12.565, 1.914, 6.962], [5.141, 2.759, 10.743], [5.21, 6.424, 6.795], [0.801, 7.446, 1.743], [12.551, 12.539, 12.169], [6.643, 12.389, 2.729], [10.206, 10.652, 9.725], [1.284, 3.718, 0.99], [1.321, 0.317, 0.819], [6.957, 9.051, 4.368], [13.029, 12.003, 8.032], [9.341, 3.618, 8.063], [8.759, 4.838, 1.981], [4.321, 1.539, 0.749], [1.775, 10.074, 12.551], [10.607, 6.546, 9.76], [4.313, 5.931, 2.26], [5.467, 10.468, 13.377], [9.208, 2.346, 4.804], [12.241, 4.552, 3.775], [9.797, 0.576, 1.223], [2.431, 4.827, 8.524], [9.188, 13.431, 7.226], [10.802, 0.853, 10.381], [4.513, 3.725, 5.147], [6.361, 2.218, 7.19], [1.753, 6.266, 11.793], [1.145, 8.726, 8.667], [3.24, 7.145, 5.655], [4.099, 1.527, 4.341]]}}, "run_times": ["a learned potential's quench at 0.5 K/ps in LAMMPS, 4 melts to a run, 4 runs (400 atoms): 5,099 to 5,782 s each on 4 vCPUs (AMD EPYC, Intel Xeon).", "a learned potential's quench of 6 small cells in LAMMPS (81 atoms): 188 s on 4 vCPUs (AMD EPYC).", "r²SCAN-D3 relaxation, 6 runs (81 to 82 atoms): 154 to 469 s each on 16 vCPUs (AMD EPYC, Intel Xeon).", "r²SCAN-D3 single point, 6 runs (81 to 82 atoms): 14 to 42 s each on 16 vCPUs (Intel Xeon).", "HSE06 single point, 6 runs (81 to 82 atoms): 44 to 81 s each on 16 vCPUs (Intel Xeon)."]}